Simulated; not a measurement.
{"material": "Pm-3m YbHg(111) on P-3m1 MgAl₂C₂(0001)", "family": "metals on semiconductors and insulators", "design": {"substrate": "MgAl2C2", "film": "YbHg", "fit": 1}, "method": "One abrupt interface between two stoichiometric slabs in vacuum, at 0 K, with the film strained to the substrate. Indices are on the axes of each space group's standard setting. Each crystal was relaxed beforehand in r²SCAN+rVV10 in VASP. The learned potential PET-MAD ranked its faces and endings, and with D3 chose the arrangement, and but for magnetic metals and some other magnets set the film's thinning and inner displacements and each slab's far face, which DFT holds as they are. r²SCAN+rVV10 in our DFT code (PAW, 480 eV, dipole correction) relaxed up to 6 Å on each side of the interface, and the same atoms of each slab alone, for up to three pairs of endings. The values are those of the pair with the highest work of separation less the cost of its two cuts, which is the potential's less what the bare slabs gain in DFT. Band edges are those of the unstrained bulk crystals in HSE06, plus any spin–orbit shift from r²SCAN in VASP, lined up by the atoms' potentials in each slab's middle, and followed to the interface along any field there.", "check_against_measurements": {"summary": "The barriers were compared with published measurements on 249 pairs, whatever face was measured and with a pair's two barriers related by its measured gap, and were 0.45 eV off for electrons and 0.53 for holes (root mean square), with the largest misses on wide gaps. Their differences between two substrates under one metal beat predicting none, though for electrons only narrowly without the gaps of over 5 eV, but those between two metals on one substrate didn't: they were 0.44 eV off against 0.38, though 70% of those measured at 0.2 eV or more had the right sign. The works were compared with those of 62 pairs, mostly from liquid drops on ceramics or glass and then raised by 28% (the median by which the solid metals' calculated surface energies exceed their liquids' measured surface tensions), and were 0.76 J/m² too high on average, most of all on nitrides, SiC and diamond, and their differences were worse than predicting none (1.04 against 0.54 J/m²). The dipole is unchecked. Where two metals' barriers were calculated to differ by 0.65 eV or more, the measured difference was typically a third of that, so a ranking of metals is the calculation's, and may not hold in real contacts. The 25 electron barriers that were calculated at 0.6 eV or less, with 1.5 eV or more for holes, were 0.5 eV too low on average. About a fifth of the library was added after this comparison: most of its magnets, ordered alloys and semimetals, every crystal of over 24 atoms, and those with Pr, Nd or a noble gas. Eleven electron barriers with those metals, seven of them Cr's, were then 0.77 eV off, or 0.43 without Cr on BN, which was 2.2 eV too low. Three more were stopped unfinished.", "properties": {"electron barrier": {"bar": "missed, with an error in a change of substrate of 0.63 eV, against a bar of 0.40 and 1.31 for predicting no change", "least_change_taken_as_resolved": "0.65 eV"}, "hole barrier": {"bar": "missed, with an error in a change of substrate of 0.80 eV, against a bar of 0.40 and 1.71 for predicting no change", "least_change_taken_as_resolved": "0.8 eV"}}, "failed": {"a barrier's change between two metals on one substrate": "an error of 0.44 eV, against a bar of 0.40 and 0.38 for predicting no change", "work of separation": "an error in a change of 1.04 J/m², against a bar of 0.45 and 0.54 for predicting no change"}}, "warnings": ["Nothing tests how far the two crystals would react in time, or whether this interface could be grown. Other faces, endings or oxygen contents can give very different values."], "caution": "Some of these results are doubtful; see the notes after them.", "substrate": {"formula": "MgAl2C2", "space_group": "P-3m1", "lattice_lengths_A": [3.366, 3.366, 5.76], "face": "(0001)", "cells_in_the_ending": 1, "outer_planes_before_relaxing": "Al, C at 0.5 Å, Mg at 2.0 Å", "on_the_relaxed_bare_face": "each element's outermost atom lies at a depth of 0.0 Å for Al, 0.4 Å for C and 2.0 Å for Mg", "hse06_gap_eV": 2.53, "r2scan_rvv10_gap_without_spin_orbit_coupling_eV": 2.13, "spin_orbit_coupling_included": false, "bare_ionisation_energy_eV": 4.26, "bare_electron_affinity_eV": 1.74}, "film": {"formula": "YbHg", "space_group": "Pm-3m", "lattice_lengths_A": [3.637, 3.637, 3.637], "face": "(111)", "cells_in_the_ending": 1, "outer_planes_before_relaxing": "Hg, Yb at 1.0 Å, Hg at 2.1 Å", "on_the_relaxed_bare_face": "each element's outermost atom lies at a depth of 0.0 Å for Hg and 0.8 Å for Yb", "note": "The lattice lengths are the unstrained crystal's, and the bare levels the strained film's.", "bare_work_function_eV": 3.62}, "fit": "3 cells of YbHg(111) on 7 of MgAl₂C₂(0001), with [11-2] along [5-4-10], in 68.7 Å² and 176 atoms; the film is strained by +0.0% and +0.0% in the plane and +0.2% along its normal", "values": {"electron_barrier_eV": 1.47, "hole_barrier_eV": 1.06, "work_of_separation_J_per_m2": 1.29, "shortest_distance_across_A": 2.73, "interface_dipole_eV": 0.41}, "standard_errors": {}, "definitions": {"electron_barrier_eV": "The substrate's conduction edge less the Fermi level.", "hole_barrier_eV": "The Fermi level less the substrate's valence edge.", "work_of_separation_J_per_m2": "The energy to part the interface into two relaxed slabs, with the film still strained.", "shortest_distance_across_A": "The shortest distance between an atom of the substrate and one of the film.", "interface_dipole_eV": "How far joining raises the film's levels against the substrate's, from where a common vacuum level puts them."}, "search": ["the learned potential PET-MAD, with D3's dispersion, relaxed 32 placings of 2 pairs of endings, and has a work of separation of 1.19 J/m² for this one", "MgAl₂C₂ ends, before relaxing and in one cell of its face, in Al, C at 0.5 Å, Mg at 2.0 Å", "YbHg ends, before relaxing and in one cell of its face, in Hg, Yb at 1.0 Å, Hg at 2.1 Å", "the potential has no spin, and was given Ca in place of Yb"], "other_endings": ["in the same DFT with YbHg ending in Yb, Hg at 1.0 Å, Yb at 2.1 Å, which ranks 0.32 J/m² behind: electron barrier 1.46 eV, hole barrier 1.07 eV, dipole −0.49 eV and work of separation 0.96 J/m², with a bare work function of 2.70 eV for YbHg and Yb–C nearest across (its joined cell's furthest atom, of Hg, moved 0.79 Å)"], "bonding": "shortest distance across 2.73 Å (Yb–C, the film's atom first); contacts within 1.17 times their covalent radii and 0.7 Å of both atoms' shortest: Yb–C 4.4 per nm² at 2.73–2.74 Å, Hg–Al 8.7 per nm² at 2.77–2.85 Å, Yb–Al 13.1 per nm² at 3.09–3.35 Å", "structure": {"cell_A": [[-1.683, 8.746, 0.0], [-6.732, -5.83, 0.0], [0.0, 0.0, 50.4]], "symbols": "Al C Mg C Al Al C Mg C Al Al C Mg C Al Al C Mg C Al Al C Mg C Al Al C Mg C Al Al C Mg C Al Al C Mg C Al Al C Mg C Al Al C Mg C Al Al C Mg C Al Al C Mg C Al Al C Mg C Al Al C Mg C Al Al C Mg C Al Al C Mg C Al Al C Mg C Al Al C Mg C Al Al C Mg C Al Al C Mg C Al Al C Mg C Al Al C Mg C Al Al C Mg C Al Al C Mg C Al Al C Mg C Al Al C Mg C Al Al C Mg C Al Al C Mg C Al Yb Hg Yb Hg Yb Hg Yb Hg Yb Hg Yb Hg Yb Hg Yb Hg Yb Hg Yb Hg Yb Hg Yb Hg Yb Hg Yb Hg Yb Hg Yb Hg Yb Hg Yb Hg", "substrate_atoms": 140, "positions_from_the_learned_potential_A": [[-3.37, -1.94, 7.48], [-5.05, -0.97, 7.92], [-5.05, -2.91, 9.5], [-3.37, -1.94, 11.06], [-5.05, -0.97, 11.52], [-3.37, -1.94, 13.25], [-5.05, -0.97, 13.71], [-5.05, -2.92, 15.27], [-3.37, -1.94, 16.82], [-5.05, -0.97, 17.29], [-3.37, -1.94, 19.01], [-5.05, -0.97, 19.48], [-5.05, -2.92, 21.03], [-3.37, -1.94, 22.58], [-5.05, -0.97, 23.05], [-3.36, -1.95, 24.78], [-5.05, -0.97, 25.23], [-5.04, -2.94, 26.79], [-3.36, -1.94, 28.18], [-4.99, -0.95, 28.81], [-5.05, 0.98, 7.48], [-6.73, 1.95, 7.92], [-6.73, 0.0, 9.5], [-5.05, 0.97, 11.06], [-6.73, 1.94, 11.52], [-5.05, 0.97, 13.25], [-6.73, 1.94, 13.71], [-6.73, 0.0, 15.27], [-5.05, 0.97, 16.82], [-6.73, 1.94, 17.29], [-5.05, 0.97, 19.01], [-6.73, 1.94, 19.48], [-6.73, 0.0, 21.03], [-5.05, 0.97, 22.58], [-6.73, 1.94, 23.05], [-5.06, 0.97, 24.78], [-6.74, 1.94, 25.23], [-6.74, 0.01, 26.83], [-5.05, 0.97, 28.18], [-6.66, 1.98, 28.85], [-1.68, 0.98, 7.48], [-3.37, 1.95, 7.92], [-3.37, 0.0, 9.5], [-1.68, 0.97, 11.06], [-3.37, 1.94, 11.52], [-1.68, 0.97, 13.25], [-3.37, 1.94, 13.71], [-3.37, 0.0, 15.27], [-1.68, 0.97, 16.82], [-3.37, 1.94, 17.29], [-1.68, 0.97, 19.01], [-3.37, 1.94, 19.48], [-3.37, 0.0, 21.03], [-1.68, 0.97, 22.58], [-3.37, 1.94, 23.05], [-1.68, 0.98, 24.78], [-3.37, 1.95, 25.23], [-3.36, -0.0, 26.74], [-1.68, 0.97, 28.18], [-3.37, 1.88, 28.81], [-3.37, 3.89, 7.48], [-5.05, 4.86, 7.92], [-5.05, 2.92, 9.5], [-3.37, 3.89, 11.06], [-5.05, 4.86, 11.52], [-3.37, 3.89, 13.25], [-5.05, 4.86, 13.71], [-5.05, 2.92, 15.27], [-3.37, 3.89, 16.82], [-5.05, 4.86, 17.29], [-3.37, 3.89, 19.01], [-5.05, 4.86, 19.48], [-5.05, 2.92, 21.03], [-3.37, 3.89, 22.58], [-5.05, 4.86, 23.05], [-3.36, 3.88, 24.78], [-5.04, 4.85, 25.23], [-5.08, 2.92, 26.79], [-3.39, 3.88, 28.59], [-5.12, 4.89, 28.85], [-6.73, 3.89, 7.48], [-6.73, -3.88, 7.92], [-6.73, -5.83, 9.5], [-6.73, 3.89, 11.06], [-6.73, -3.89, 11.52], [-6.73, 3.89, 13.25], [-6.73, -3.89, 13.71], [0.0, 0.0, 15.27], [-6.73, 3.89, 16.82], [-6.73, -3.89, 17.29], [-6.73, 3.89, 19.01], [-6.73, -3.89, 19.48], [0.0, 0.0, 21.03], [-6.73, 3.89, 22.58], [-6.73, -3.89, 23.05], [-6.73, 3.89, 24.77], [-6.73, -3.88, 25.23], [-6.71, -5.81, 26.79], [-6.73, 3.89, 28.26], [-6.73, -3.97, 28.85], [-6.73, -1.94, 7.48], [-1.68, 4.86, 7.92], [-1.68, 2.92, 9.5], [-6.73, -1.94, 11.06], [-1.68, 4.86, 11.52], [-6.73, -1.94, 13.25], [-1.68, 4.86, 13.71], [-1.68, 2.92, 15.27], [-6.73, -1.94, 16.82], [-1.68, 4.86, 17.29], [-6.73, -1.94, 19.01], [-1.68, 4.86, 19.48], [-1.68, 2.92, 21.03], [-6.73, -1.94, 22.58], [-1.68, 4.86, 23.05], [-6.73, -1.94, 24.78], [-1.68, 4.86, 25.29], [-1.67, 2.91, 26.83], [-6.71, -1.97, 28.58], [-1.68, 4.86, 28.97], [-1.68, 6.81, 7.48], [-1.68, -0.97, 7.92], [-3.37, 5.83, 9.5], [-1.68, 6.8, 11.06], [-1.68, -0.97, 11.52], [-1.68, 6.8, 13.25], [-1.68, -0.97, 13.71], [-3.37, 5.83, 15.27], [-1.68, 6.8, 16.82], [-1.68, -0.97, 17.29], [-1.68, 6.8, 19.01], [-1.68, -0.97, 19.48], [-3.37, 5.83, 21.03], [-1.68, 6.8, 22.58], [-1.68, -0.97, 23.05], [-1.69, 6.8, 24.78], [-1.68, -0.97, 25.23], [-3.38, 5.82, 26.83], [-1.67, 6.83, 28.59], [-1.73, -0.94, 28.81], [-3.37, -0.0, 42.92], [-5.61, -1.95, 41.73], [-1.12, 1.94, 40.62], [-3.37, -0.0, 39.63], [-5.61, -1.95, 38.45], [-1.12, 1.94, 37.33], [-3.37, -0.01, 36.27], [-5.72, -1.91, 35.07], [-1.07, 1.78, 34.01], [-3.36, -0.0, 33.07], [-6.34, -2.11, 31.41], [-1.63, 1.2, 30.99], [-6.73, 3.88, 42.92], [-2.24, 7.77, 41.73], [-4.49, 5.82, 40.62], [-6.73, 3.88, 39.63], [-2.24, 7.77, 38.45], [-4.49, 5.82, 37.33], [-6.73, 3.88, 36.27], [-2.22, 7.65, 35.06], [-4.65, 5.87, 34.01], [-6.73, 3.88, 32.54], [-1.74, 7.22, 31.4], [-3.19, -2.1, 30.99], [-1.68, 4.85, 42.92], [-3.93, 2.91, 41.73], [-6.17, 0.96, 40.62], [-1.68, 4.85, 39.63], [-3.93, 2.91, 38.45], [-6.17, 0.97, 37.33], [-1.68, 4.85, 36.27], [-3.84, 2.99, 35.07], [-6.06, 1.08, 34.01], [-1.69, 4.85, 33.32], [-3.7, 3.62, 31.4], [-5.27, 0.9, 30.99]], "relaxed_positions_A": [[-3.37, -1.94, 7.48], [-5.05, -0.97, 7.92], [-5.05, -2.91, 9.5], [-3.37, -1.94, 11.06], [-5.05, -0.97, 11.52], [-3.37, -1.94, 13.25], [-5.05, -0.97, 13.71], [-5.05, -2.92, 15.27], [-3.37, -1.94, 16.82], [-5.05, -0.97, 17.29], [-3.37, -1.94, 19.01], [-5.05, -0.97, 19.48], [-5.05, -2.92, 21.03], [-3.37, -1.94, 22.58], [-5.05, -0.97, 23.05], [-3.36, -1.95, 24.78], [-5.05, -0.98, 25.23], [-5.02, -2.94, 26.78], [-3.35, -1.94, 28.19], [-4.99, -0.96, 28.82], [-5.05, 0.98, 7.48], [-6.73, 1.95, 7.92], [-6.73, 0.0, 9.5], [-5.05, 0.97, 11.06], [-6.73, 1.94, 11.52], [-5.05, 0.97, 13.25], [-6.73, 1.94, 13.71], [-6.73, 0.0, 15.27], [-5.05, 0.97, 16.82], [-6.73, 1.94, 17.29], [-5.05, 0.97, 19.01], [-6.73, 1.94, 19.48], [-6.73, 0.0, 21.03], [-5.05, 0.97, 22.58], [-6.73, 1.94, 23.05], [-5.06, 0.97, 24.79], [-6.74, 1.94, 25.24], [-6.75, 0.0, 26.86], [-5.04, 0.96, 28.2], [-6.66, 1.99, 28.84], [-1.68, 0.98, 7.48], [-3.37, 1.95, 7.92], [-3.37, 0.0, 9.5], [-1.68, 0.97, 11.06], [-3.37, 1.94, 11.52], [-1.68, 0.97, 13.25], [-3.37, 1.94, 13.71], [-3.37, 0.0, 15.27], [-1.68, 0.97, 16.82], [-3.37, 1.94, 17.29], [-1.68, 0.97, 19.01], [-3.37, 1.94, 19.48], [-3.37, 0.0, 21.03], [-1.68, 0.97, 22.58], [-3.37, 1.94, 23.05], [-1.68, 0.98, 24.78], [-3.37, 1.95, 25.23], [-3.36, -0.0, 26.76], [-1.69, 0.98, 28.18], [-3.37, 1.88, 28.82], [-3.37, 3.89, 7.48], [-5.05, 4.86, 7.92], [-5.05, 2.92, 9.5], [-3.37, 3.89, 11.06], [-5.05, 4.86, 11.52], [-3.37, 3.89, 13.25], [-5.05, 4.86, 13.71], [-5.05, 2.92, 15.27], [-3.37, 3.89, 16.82], [-5.05, 4.86, 17.29], [-3.37, 3.89, 19.01], [-5.05, 4.86, 19.48], [-5.05, 2.92, 21.03], [-3.37, 3.89, 22.58], [-5.05, 4.86, 23.05], [-3.37, 3.88, 24.79], [-5.05, 4.85, 25.23], [-5.08, 2.91, 26.79], [-3.4, 3.89, 28.67], [-5.13, 4.9, 28.84], [-6.73, 3.89, 7.48], [-6.73, -3.88, 7.92], [-6.73, -5.83, 9.5], [-6.73, 3.89, 11.06], [-6.73, -3.89, 11.52], [-6.73, 3.89, 13.25], [-6.73, -3.89, 13.71], [0.0, 0.0, 15.27], [-6.73, 3.89, 16.82], [-6.73, -3.89, 17.29], [-6.73, 3.89, 19.01], [-6.73, -3.89, 19.48], [0.0, 0.0, 21.03], [-6.73, 3.89, 22.58], [-6.73, -3.89, 23.05], [-6.73, 3.89, 24.77], [-6.73, -3.88, 25.23], [-6.72, -5.8, 26.79], [-6.73, 3.89, 28.24], [-6.73, -3.98, 28.83], [-6.73, -1.94, 7.48], [-1.68, 4.86, 7.92], [-1.68, 2.92, 9.5], [-6.73, -1.94, 11.06], [-1.68, 4.86, 11.52], [-6.73, -1.94, 13.25], [-1.68, 4.86, 13.71], [-1.68, 2.92, 15.27], [-6.73, -1.94, 16.82], [-1.68, 4.86, 17.29], [-6.73, -1.94, 19.01], [-1.68, 4.86, 19.48], [-1.68, 2.92, 21.03], [-6.73, -1.94, 22.58], [-1.68, 4.86, 23.05], [-6.73, -1.94, 24.79], [-1.68, 4.86, 25.3], [-1.68, 2.93, 26.85], [-6.71, -1.98, 28.67], [-1.68, 4.86, 29.11], [-1.68, 6.81, 7.48], [-1.68, -0.97, 7.92], [-3.37, 5.83, 9.5], [-1.68, 6.8, 11.06], [-1.68, -0.97, 11.52], [-1.68, 6.8, 13.25], [-1.68, -0.97, 13.71], [-3.37, 5.83, 15.27], [-1.68, 6.8, 16.82], [-1.68, -0.97, 17.29], [-1.68, 6.8, 19.01], [-1.68, -0.97, 19.48], [-3.37, 5.83, 21.03], [-1.68, 6.8, 22.58], [-1.68, -0.97, 23.05], [-1.69, 6.8, 24.79], [-1.68, -0.97, 25.23], [-3.36, 5.82, 26.86], [-1.67, 6.83, 28.66], [-1.73, -0.93, 28.83], [-3.38, -0.01, 42.68], [-5.62, -1.96, 41.49], [-1.13, 1.93, 40.39], [-3.37, -0.01, 39.4], [-5.62, -1.96, 38.22], [-1.13, 1.93, 37.09], [-3.37, -0.01, 36.04], [-5.69, -1.98, 34.89], [-1.16, 1.85, 33.92], [-3.36, -0.01, 32.97], [-6.27, -2.21, 31.35], [-1.64, 1.24, 30.98], [-6.74, 3.88, 42.68], [-2.25, 7.76, 41.49], [-4.5, 5.82, 40.39], [-6.74, 3.88, 39.4], [-2.25, 7.76, 38.22], [-4.5, 5.82, 37.09], [-6.74, 3.88, 36.04], [-2.18, 7.71, 34.88], [-4.54, 5.89, 33.92], [-6.72, 3.88, 32.86], [-1.7, 7.32, 31.36], [-3.15, -2.12, 30.98], [-1.69, 4.85, 42.68], [-3.94, 2.9, 41.49], [-6.18, 0.96, 40.39], [-1.69, 4.85, 39.4], [-3.94, 2.9, 38.22], [-6.18, 0.96, 37.09], [-1.69, 4.85, 36.04], [-3.92, 2.98, 34.88], [-6.08, 0.96, 33.92], [-1.69, 4.84, 33.04], [-3.83, 3.6, 31.36], [-5.31, 0.86, 30.98]], "largest_force_eV_per_A": 0.035}, "notes_on_the_results": {"known_limit": "Against measurements of liquid metals on crystals with a gap, this method's works of separation did worse than predicting no change. They are those of ideal, clean faces, and can be many times the measured ones, above all on diamond, SiC and nitrides. "}, "run_times": ["structure search with the learned potential PET-MAD and D3 (176 atoms): 311 s on 16 vCPUs (Intel Xeon).", "r²SCAN+rVV10 potentials and edges of a bulk crystal in our DFT code (5 atoms): 4 s on 16 vCPUs (AMD EPYC).", "HSE06 band edges of a bulk crystal in our DFT code (5 atoms): 6 s on 16 vCPUs (AMD EPYC).", "r²SCAN+rVV10 relaxation of a slab in our DFT code, 4 runs (36 to 176 atoms): 267 to 2,308 s each on 16 vCPUs (Intel Xeon).", "r²SCAN+rVV10 single point of a slab in our DFT code, 4 runs (36 to 176 atoms): 289 to 4,222 s each on 16 vCPUs (Intel Xeon).", "r²SCAN+rVV10 relaxation of a slab in our DFT code (140 atoms): 300 s on 16 vCPUs (Intel Xeon).", "r²SCAN+rVV10 single point of a slab in our DFT code (140 atoms): 161 s on 16 vCPUs (Intel Xeon)."]}